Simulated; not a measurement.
{"reaction": "Rh(Me-amd)(CO)2 + NH2 → Rh(CH3NC(CH3)NCH2)(CO)2 + NH3", "what": "Abstraction in the gas: NH2 takes H from C.", "abbreviations": {"Me-amd": "N,N'-dimethylacetamidinate, C4H9N2"}, "about": "One reaction of two uncharged molecules in the gas. The first is a precursor for atomic layer or chemical vapour deposition, a fragment of one or the product of its earlier exchanges, and the other a co-reactant, etchant, by-product or radical that it may meet. Such reactions run where doses overlap, and are only analogues of those on a surface. The reaction was listed by rule, so the same pair may react faster in another way, and its molecules may never have been made. Each is taken as a monomer, though some, such as BH3 and many of Al's, dimerise. Formulas show which atoms are joined, and no multiple bonds.", "method": {"program": "PySCF 2.15.1, in Gaussian basis sets with density fitting. Elements beyond Kr have scalar-relativistic core potentials, and lighter ones no relativity.", "search": "The learned potential OrbMol-v2 searched each molecule's shapes, conformers and spins. It sought the path from random guesses with the bonds half made, and by drawing the free molecules together, and followed each saddle down on both sides. Isomers of one complex are taken to interconvert freely.", "structures": "The lowest few forms of each molecule and the lowest path's saddles were relaxed in ωB97X-D3(BJ), in def2-TZVP with def2-SVP on C and H. So were that path's intermediates, and the reactants' complex and the deepest one where the potential binds them by over 34 kJ/mol, in one whole spin. That functional also gave the harmonic vibrations (by finite differences), the dipoles, the Mayer bond orders and the Hirshfeld charges, whose free atoms are spherical, spin-restricted Hartree–Fock ones.", "energies": "Single points on those structures in def2-TZVPD, with no counterpoise correction. ωB97M-V is the main method, and each molecule has the spin that is lowest in it. Open shells are unrestricted, and so is a singlet saddle, pair's complex or molecule with a partly filled d shell, where ωB97X-D3(BJ) finds that lower. Those states were tested for stability only in that functional, from which the others start. The d⁰ molecules of Cr, Ru and Os were tested too, unless a doubt says otherwise, but are taken as open shells only where all four functionals prefer that by 8 kJ/mol or more, since exact exchange favours it. Other singlet molecules are restricted and untested. r²SCAN has no exact exchange, and usually puts barriers too low. Spin–orbit coupling is left out, but for the levels of free O, OH and halogen atoms, which are from separate first-order PBE0 runs in our DFT code.", "thermal_terms": "Ideal gases at 1 bar, of rigid rotors with unscaled harmonic vibrations, each in one conformer. The entropy of modes under about 100 cm⁻¹ is damped by Grimme's formula. All the methods share these terms.", "rates": "Transition-state theory from the free reactants over each saddle, with Eckart's tunnelling. That is in series with their meeting, as hard spheres 5 Å across, and with the products' parting, by detailed balance with such a meeting (or for a single product, with its falling apart at kT/h). They're forward rates, in the limit of high pressure, with any complex in a steady state. An error of 10 kJ/mol changes one eightfold at 300 °C. The shared entropies' error can be tenfold too, and isn't in the spread."}, "known_errors": ["Against measurements on small molecules, ωB97M-V missed three of our five marks. Its reaction enthalpies are off by 7 kJ/mol on average (8%) in 27 cases with no transition metal, which passed, and by 20 (24%) in 14 with one, which missed. Its 16 rates of abstraction are off threefold on average, which passed. Its 12 other rates are off twentyfold, and their changes between like cases by 106%, which missed. The worst are its only two of transition metals: Ti(NMe2)4 with NH3 is ten million times too slow, for no known reason, and Fe(CO)4 with H2, which changes spin, 20,000 times too fast. Its 20 activation energies are off by 7 kJ/mol (42%), which missed. In that order CCSD(T), which lacks that Ti case, is off by 6%, 16%, elevenfold, eightfold and 21%. Four more cases have no calculated rate. Nearly all the rates are of silanes and germanes, and none is of Mo, W, Ru, Rh or Ir, nor of an exchange between centres, a silylation, an addition to an oxo or a transfer of O.", "In 47 random cases with a rate, most of them small, a separate search from other random starts gave one over ten times higher in 1 (2%), by 300,000 times, and over ten times lower in 2.", "DFT refines only the potential's lowest saddle for a stage, unless that fails. "], "molecules": {"Rh(Me-amd)(CO)2": {"spin": "singlet", "reacting_bonds": ["C–H 1.10 Å, order 0.96"], "charges_e": ["Rh +0.22", "C -0.07"], "dipole_D": 3.68, "symmetry_number": 1}, "NH2": {"spin": "doublet", "dipole_D": 1.95, "symmetry_number": 2}, "Rh(CH3NC(CH3)NCH2)(CO)2": {"spin": "doublet", "charges_e": ["Rh +0.19"], "dipole_D": 3.38, "symmetry_number": 1}, "NH3": {"spin": "singlet", "reacting_bonds": ["N–H 1.01 Å, order 1.00"], "charges_e": ["N -0.33"], "dipole_D": 1.7, "symmetry_number": 3}}, "reaction_enthalpy_at_298_K_kJ_mol": {"ωB97M-V": -90.1, "PW6B95-D3(BJ)": -95.0, "PBE0-D3(BJ)": -91.3, "r²SCAN-D4": -91.1, "range": "4.9 kJ/mol, 5% of their mean size", "signs": "agree"}, "of_which_zero_point_kJ_mol": 7.4, "reaction_entropy_at_298_K_J_mol_K": -8.7, "ωB97M-V_reaction_free_energy_at_1_bar_kJ_mol": {"100 °C": -87.2, "200 °C": -86.8, "300 °C": -86.4, "400 °C": -86.1}, "paths": [{"whole_spin": "doublet", "tries": 224, "path": "The lowest found. A lower one may exist.", "stages": [{"saddle_between": "the reactants' complex and the products' complex, by descents on the potential, whose saddle is like this one", "imaginary_mode_cm-1": "482i", "enthalpy_over_the_free_reactants_at_298_K_kJ_mol": {"ωB97M-V": -13.4, "PW6B95-D3(BJ)": -22.5, "PBE0-D3(BJ)": -28.4, "r²SCAN-D4": -40.0, "range": "26.6 kJ/mol, 102% of their mean size", "signs": "agree"}, "of_which_zero_point_kJ_mol": 7.9, "entropy_at_298_K_J_mol_K": -172.6, "parting": ["C–H 1.21 Å, order 0.70"], "forming": ["N–H 1.62 Å, order 0.20"], "other_bonds_between_the_two": ["Rh–N 2.04 Å, order 0.62"], "charge_on_the_first_reactants_atoms_e": 0.16, "spin_on_them": 0.88, "structure_Å": "Rh 0.00 0.00 0.00; C -2.35 -0.02 1.84; H -2.85 0.96 1.94; H -2.62 -0.43 0.86; H -2.75 -0.69 2.61; N -0.90 0.12 1.92; C -0.38 0.34 3.11; C -1.25 0.51 4.33; H -0.63 0.81 5.18; H -2.03 1.28 4.16; H -1.77 -0.43 4.59; N 0.94 0.33 3.39; C 1.90 0.47 2.40; H 1.72 1.26 1.65; H 2.92 0.52 2.82; H 1.80 -0.54 1.74; C 0.68 -0.30 -1.70; O 1.10 -0.51 -2.74; C -0.90 1.56 -0.53; O -1.44 2.53 -0.83; N 1.08 -1.57 0.73; H 0.54 -2.20 1.32; H 1.65 -2.14 0.12"}]}], "rates": {"°C": [100, 200, 300, 400], "log10_rate_constant_cm3_per_molecule_and_s": {"ωB97M-V": [-13.5, -13.7, -13.7, -13.8], "PW6B95-D3(BJ)": [-12.2, -12.7, -12.9, -13.0], "PBE0-D3(BJ)": [-11.4, -12.0, -12.4, -12.6], "r²SCAN-D4": [-9.9, -10.8, -11.3, -11.7], "range": [3.6, 2.9, 2.4, 2.1]}, "ωB97M-V_log10_chance_per_collision": [-4.3, -4.5, -4.6, -4.6], "ωB97M-V_limited_at_300_°C_by": "a saddle", "ωB97M-V_tunnelling_factor_at_the_highest_saddle": [1.0, 1.0, 1.0, 1.0]}, "doubts": ["Some of these results are doubtful; see the notes after them."], "notes_on_the_results": {"doubts": ["Its highest saddle lies below the free reactants in electronic energy, where transition-state theory overstates the rate. No barrier was sought on the way into the complex before it."]}, "run_times": ["search over shapes, conformers and spins, with the learned potential OrbMol-v2, 4 runs (3 to 20 atoms): 9 to 130 s each on 4 vCPUs (AMD EPYC).", "ωB97X-D3(BJ) relaxations and vibrations, and single points in four functionals, in PySCF (20 atoms): 1,319 s on 16 vCPUs (AMD EPYC).", "ωB97X-D3(BJ) relaxations and vibrations, and single points in four functionals, in PySCF, 2 runs (3 to 4 atoms): 12 to 16 s each on 4 vCPUs (AMD EPYC).", "ωB97X-D3(BJ) relaxations and vibrations, and single points in four functionals, in PySCF (19 atoms): 4,941 s on 8 vCPUs (AMD EPYC).", "search for a reaction's path, with the learned potential OrbMol-v2, 2 runs (23 atoms): 731 to 813 s each on 16 vCPUs (AMD EPYC).", "ωB97X-D3(BJ) saddle search and vibrations, and single points in four functionals, in PySCF (23 atoms): 3,637 s on 16 vCPUs (AMD EPYC).", "ωB97X-D3(BJ) relaxation of a complex, its vibrations, and single points in four functionals, in PySCF (23 atoms): 4,377 s on 16 vCPUs (AMD EPYC)."]}